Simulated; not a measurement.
{"material": "P-6m2 LiPd(10-11) on P4/ncc Sr₃SiO₅(110)", "family": "metals on semiconductors and insulators", "design": {"substrate": "Sr3SiO5", "film": "LiPd", "fit": 1}, "method": "One abrupt interface between two stoichiometric slabs in vacuum, at 0 K, with the film strained to the substrate. Indices are on the axes of each space group's standard setting. Each crystal was relaxed beforehand in r²SCAN+rVV10 in VASP. The learned potential PET-MAD ranked its faces and endings, and with D3 chose the arrangement, and but for magnetic metals and some other magnets set the film's thinning and inner displacements and each slab's far face, which DFT holds as they are. r²SCAN+rVV10 in our DFT code (PAW, 480 eV, dipole correction) relaxed up to 6 Å on each side of the interface, and the same atoms of each slab alone, for up to three pairs of endings. The values are those of the pair with the highest work of separation less the cost of its two cuts, which is the potential's less what the bare slabs gain in DFT. Band edges are those of the unstrained bulk crystals in HSE06, plus any spin–orbit shift from r²SCAN in VASP, lined up by the atoms' potentials in each slab's middle, and followed to the interface along any field there.", "check_against_measurements": {"summary": "The barriers were compared with published measurements on 249 pairs, whatever face was measured and with a pair's two barriers related by its measured gap, and were 0.45 eV off for electrons and 0.53 for holes (root mean square), with the largest misses on wide gaps. Their differences between two substrates under one metal beat predicting none, though for electrons only narrowly without the gaps of over 5 eV, but those between two metals on one substrate didn't: they were 0.44 eV off against 0.38, though 70% of those measured at 0.2 eV or more had the right sign. The works were compared with those of 62 pairs, mostly from liquid drops on ceramics or glass and then raised by 28% (the median by which the solid metals' calculated surface energies exceed their liquids' measured surface tensions), and were 0.76 J/m² too high on average, most of all on nitrides, SiC and diamond, and their differences were worse than predicting none (1.04 against 0.54 J/m²). The dipole is unchecked. Where two metals' barriers were calculated to differ by 0.65 eV or more, the measured difference was typically a third of that, so a ranking of metals is the calculation's, and may not hold in real contacts. The 25 electron barriers that were calculated at 0.6 eV or less, with 1.5 eV or more for holes, were 0.5 eV too low on average. About a fifth of the library was added after this comparison: most of its magnets, ordered alloys and semimetals, every crystal of over 24 atoms, and those with Pr, Nd or a noble gas. Eleven electron barriers with those metals, seven of them Cr's, were then 0.77 eV off, or 0.43 without Cr on BN, which was 2.2 eV too low. Three more were stopped unfinished.", "properties": {"electron barrier": {"bar": "missed, with an error in a change of substrate of 0.63 eV, against a bar of 0.40 and 1.31 for predicting no change", "least_change_taken_as_resolved": "0.65 eV"}, "hole barrier": {"bar": "missed, with an error in a change of substrate of 0.80 eV, against a bar of 0.40 and 1.71 for predicting no change", "least_change_taken_as_resolved": "0.8 eV"}}, "failed": {"a barrier's change between two metals on one substrate": "an error of 0.44 eV, against a bar of 0.40 and 0.38 for predicting no change", "work of separation": "an error in a change of 1.04 J/m², against a bar of 0.45 and 0.54 for predicting no change"}}, "known_limit": "Against measurements of liquid metals on crystals with a gap, this method's works of separation did worse than predicting no change. They are those of ideal, clean faces, and can be many times the measured ones, above all on diamond, SiC and nitrides.", "warnings": ["Only those faces of Sr₃SiO₅ that have small cells were tried, so it may have one of lower energy.", "Nothing tests how far the two crystals would react in time, or whether this interface could be grown. Other faces, endings or oxygen contents can give very different values."], "caution": "Some of these results are doubtful; see the notes after them.", "substrate": {"formula": "Sr3SiO5", "space_group": "P4/ncc", "lattice_lengths_A": [6.902, 6.902, 10.787], "face": "(110)", "cells_in_the_ending": 1, "outer_planes_before_relaxing": "Sr₂O₂, Sr₂ at 0.6 Å, O₄ at 1.2 Å, Sr₄Si₄O₄ at 2.4 Å (the cut goes through a plane of Sr₄O₄, and leaves it partly filled, with Sr₂O₂)", "on_the_relaxed_bare_face": "each element's outermost atom lies at a depth of 0.0 Å for O, 0.2 Å for Sr and 2.3 Å for Si", "hse06_gap_eV": 5.61, "r2scan_rvv10_gap_without_spin_orbit_coupling_eV": 4.64, "spin_orbit_coupling_included": true, "bare_ionisation_energy_eV": 4.77, "bare_electron_affinity_eV": -0.84}, "film": {"formula": "LiPd", "space_group": "P-6m2", "lattice_lengths_A": [2.76, 2.76, 4.127], "face": "(10-11)", "cells_in_the_ending": 1, "outer_planes_before_relaxing": "Li, Pd at 0.3 Å, Li at 2.1 Å, Pd at 2.4 Å", "on_the_relaxed_bare_face": "each element's outermost atom lies at a depth of 0.0 Å for Li and 0.6 Å for Pd", "note": "The lattice lengths are the unstrained crystal's, and the bare levels the strained film's.", "bare_work_function_eV": 3.7}, "fit": "8 cells of LiPd(10-11) on 1 of Sr₃SiO₅(110), with [10-1-2] along [1-10], in 105.3 Å² and 240 atoms; the film is strained by +2.3% and −2.3% in the plane and +0.3% along its normal", "values": {"electron_barrier_eV": 2.25, "hole_barrier_eV": 3.36, "work_of_separation_J_per_m2": 1.37, "shortest_distance_across_A": 1.79, "interface_dipole_eV": 2.28}, "standard_errors": {}, "definitions": {"electron_barrier_eV": "The substrate's conduction edge less the Fermi level.", "hole_barrier_eV": "The Fermi level less the substrate's valence edge.", "work_of_separation_J_per_m2": "The energy to part the interface into two relaxed slabs, with the film still strained.", "shortest_distance_across_A": "The shortest distance between an atom of the substrate and one of the film.", "interface_dipole_eV": "How far joining raises the film's levels against the substrate's, from where a common vacuum level puts them."}, "search": ["the learned potential PET-MAD, with D3's dispersion, relaxed 30 placings of 2 pairs of endings, and has a work of separation of 1.48 J/m² for this one", "Sr₃SiO₅ ends, before relaxing and in one cell of its face, in Sr₂O₂, Sr₂ at 0.6 Å, O₄ at 1.2 Å, Sr₄Si₄O₄ at 2.4 Å (the cut goes through a plane of Sr₄O₄, and leaves it partly filled, with Sr₂O₂)", "LiPd ends, before relaxing and in one cell of its face, in Li, Pd at 0.3 Å, Li at 2.1 Å, Pd at 2.4 Å"], "other_endings": ["in the same DFT with Sr₃SiO₅ ending in Sr, Sr₂O₂ at 0.6 Å, Sr at 1.3 Å, O₄ at 1.8 Å (the cut goes through a plane of Sr₂, and leaves it partly filled, with Sr), which ranks 0.22 J/m² behind: electron barrier 2.82 eV, hole barrier 2.79 eV, dipole +2.54 eV and work of separation 1.17 J/m², with a bare ionisation energy of 3.95 eV for Sr₃SiO₅ and Li–O nearest across (its joined cell's furthest atom, of Li, moved 3.74 Å; less sure, for a field in a slab, states deep in a bare slab's gap, a rearranged joined cell and the start of a reaction or of mixing)"], "bonding": "shortest distance across 1.79 Å (Li–O, the film's atom first); contacts within 1.17 times their covalent radii and 0.7 Å of both atoms' shortest: Li–O 8.5 per nm² at 1.79–2.11 Å, Pd–Sr 5.7 per nm² at 2.92–3.59 Å", "structure": {"cell_A": [[9.762, 0.0, 0.0], [0.0, 10.787, 0.0], [0.0, 0.0, 44.8]], "symbols": "Sr Sr O O Sr Sr O O O O O O O O Sr Sr Sr Sr Si Si Si Si O O O O O O O O Sr Sr Sr Sr Sr Sr O O O O Sr Sr O O O O O O O O Sr Sr Sr Sr Si Si Si Si O O O O O O O O Sr Sr Sr Sr Sr Sr O O O O Sr Sr O O O O O O O O Sr Sr Sr Sr Si Si Si Si O O O O O O O O Sr Sr Sr Sr Sr Sr O O O O Sr Sr O O O O O O O O Sr Sr Sr Sr Si Si Si Si O O O O O O O O Sr Sr Sr Sr O O Pd Li Pd Li Pd Li Pd Li Pd Li Pd Li Pd Li Pd Li Pd Li Pd Li Pd Li Pd Li Pd Li Pd Li Pd Li Pd Li Pd Li Pd Li Pd Li Pd Li Pd Li Pd Li Pd Li Pd Li Pd Li Pd Li Pd Li Pd Li Pd Li Pd Li Pd Li Pd Li Pd Li Pd Li Pd Li Pd Li Pd Li Pd Li Pd Li Pd Li Pd Li Pd Li Pd Li Pd Li Pd Li Pd Li Pd Li Pd Li", "substrate_atoms": 144, "positions_from_the_learned_potential_A": [[7.37, 10.73, 6.72], [7.28, 5.26, 6.73], [6.82, 2.92, 6.55], [7.82, 8.4, 6.54], [4.75, 2.41, 7.05], [0.11, 7.84, 7.05], [9.66, 4.8, 7.38], [5.17, 6.29, 7.56], [4.97, 10.26, 7.36], [9.49, 0.91, 7.57], [3.81, 4.11, 8.59], [8.55, 6.54, 8.94], [6.09, 1.14, 8.99], [1.08, 9.51, 8.6], [1.77, 2.73, 8.93], [3.11, 8.11, 8.93], [7.97, 2.67, 8.79], [6.67, 8.08, 8.76], [4.85, 0.07, 8.85], [9.75, 10.72, 8.83], [0.02, 5.46, 8.85], [4.9, 5.32, 8.82], [1.35, 6.38, 9.07], [6.3, 4.52, 9.17], [8.35, 9.92, 9.18], [3.52, 1.0, 9.09], [4.49, 6.31, 10.07], [9.68, 4.29, 9.98], [0.39, 0.93, 10.08], [4.95, 9.66, 9.96], [9.72, 8.13, 10.64], [4.92, 2.74, 10.65], [2.45, 0.07, 11.3], [7.27, 10.76, 11.27], [7.37, 5.36, 11.27], [2.43, 5.47, 11.3], [2.43, 2.98, 11.27], [7.24, 7.84, 11.31], [7.4, 2.45, 11.32], [2.45, 8.37, 11.27], [0.0, 2.7, 11.91], [4.88, 8.09, 11.91], [5.13, 4.4, 12.44], [0.25, 6.39, 12.44], [9.51, 9.79, 12.44], [4.63, 0.99, 12.44], [8.49, 4.4, 13.47], [3.61, 6.39, 13.47], [1.27, 0.99, 13.47], [6.15, 9.79, 13.47], [6.69, 2.7, 13.72], [7.95, 8.09, 13.72], [3.07, 2.7, 13.72], [1.81, 8.09, 13.72], [0.0, 0.0, 13.72], [4.88, 0.0, 13.72], [4.88, 5.39, 13.72], [0.0, 5.39, 13.72], [6.15, 6.39, 13.97], [1.27, 4.4, 13.97], [3.61, 9.79, 13.97], [8.49, 0.99, 13.97], [9.51, 6.39, 14.99], [4.63, 4.4, 14.99], [5.13, 0.99, 14.99], [0.25, 9.79, 14.99], [4.88, 8.09, 15.53], [0.0, 2.7, 15.53], [7.32, 0.08, 16.16], [2.44, 10.71, 16.16], [2.44, 5.32, 16.16], [7.32, 5.47, 16.16], [7.32, 2.98, 16.16], [2.44, 7.81, 16.16], [2.44, 2.42, 16.16], [7.32, 8.37, 16.16], [4.88, 2.7, 16.79], [0.0, 8.09, 16.79], [0.25, 4.4, 17.33], [5.13, 6.39, 17.33], [4.63, 9.79, 17.33], [9.51, 0.99, 17.33], [3.61, 4.4, 18.35], [8.49, 6.39, 18.35], [6.15, 0.99, 18.35], [1.27, 9.79, 18.35], [1.81, 2.7, 18.6], [3.07, 8.09, 18.6], [7.95, 2.7, 18.6], [6.69, 8.09, 18.6], [4.88, 0.0, 18.6], [0.0, 0.0, 18.6], [0.0, 5.39, 18.6], [4.88, 5.39, 18.6], [1.27, 6.39, 18.85], [6.15, 4.4, 18.85], [8.49, 9.79, 18.85], [3.61, 0.99, 18.85], [4.63, 6.39, 19.87], [9.51, 4.4, 19.87], [0.25, 0.99, 19.87], [5.13, 9.79, 19.87], [9.76, 8.13, 20.4], [4.9, 2.7, 20.38], [2.47, 0.05, 20.96], [7.29, 10.71, 21.03], [7.35, 5.35, 21.01], [2.4, 5.46, 21.01], [2.48, 2.99, 20.98], [7.31, 7.85, 21.08], [7.3, 2.4, 21.08], [2.42, 8.37, 21.1], [0.01, 2.68, 21.68], [4.88, 8.1, 21.72], [5.22, 4.45, 22.19], [0.09, 6.4, 22.13], [9.43, 9.83, 22.26], [4.64, 0.86, 22.16], [8.4, 4.44, 23.32], [3.5, 6.25, 23.3], [1.44, 0.88, 23.16], [6.26, 9.9, 23.35], [6.69, 2.66, 23.43], [7.95, 8.06, 23.41], [3.12, 2.69, 23.3], [1.81, 8.13, 23.51], [0.06, 0.06, 23.48], [4.91, 10.79, 23.55], [4.92, 5.41, 23.48], [9.72, 5.39, 23.42], [6.01, 6.6, 23.7], [1.18, 4.29, 23.48], [3.74, 9.67, 23.9], [8.7, 1.22, 23.75], [0.08, 6.4, 24.68], [4.72, 4.34, 24.7], [4.86, 1.18, 24.68], [0.33, 9.86, 24.76], [4.78, 7.98, 25.54], [9.75, 2.82, 25.37], [2.62, 0.28, 25.8], [2.45, 5.19, 25.47], [2.47, 7.59, 26.13], [2.36, 2.68, 25.76], [8.0, 0.61, 38.24], [0.83, 0.61, 38.26], [9.32, 10.05, 36.28], [2.12, 10.04, 36.04], [0.82, 0.6, 34.22], [8.32, 10.04, 33.96], [2.1, 10.03, 32.19], [9.62, 0.61, 31.9], [8.31, 10.08, 30.19], [1.22, 10.1, 29.75], [9.56, 0.67, 28.16], [9.08, 10.09, 26.23], [8.0, 3.31, 38.24], [0.83, 3.3, 38.26], [9.32, 1.96, 36.28], [2.12, 1.95, 36.04], [0.82, 3.3, 34.22], [8.32, 1.95, 33.96], [2.1, 1.94, 32.2], [9.6, 3.31, 31.88], [8.21, 1.95, 30.18], [1.11, 1.97, 29.85], [9.32, 3.34, 28.18], [7.17, 1.49, 27.76], [3.12, 1.96, 38.24], [5.71, 1.95, 38.26], [4.44, 0.61, 36.28], [7.01, 0.6, 36.04], [5.7, 1.95, 34.22], [3.44, 0.6, 33.96], [6.99, 0.61, 32.22], [4.74, 1.91, 31.82], [3.32, 0.58, 30.14], [6.0, 0.31, 29.87], [4.65, 1.9, 28.26], [2.29, 2.85, 27.63], [8.0, 6.01, 38.24], [0.83, 6.0, 38.26], [9.32, 4.65, 36.28], [2.12, 4.64, 36.04], [0.82, 6.0, 34.22], [8.32, 4.64, 33.96], [2.08, 4.64, 32.2], [9.63, 5.99, 31.89], [8.25, 4.68, 30.2], [1.23, 4.64, 29.7], [9.58, 6.01, 28.21], [7.16, 5.27, 27.65], [3.12, 4.66, 38.24], [5.71, 4.65, 38.26], [4.44, 3.31, 36.28], [7.01, 3.3, 36.04], [5.7, 4.65, 34.22], [3.44, 3.29, 33.96], [6.97, 3.31, 32.2], [4.73, 4.63, 31.89], [3.35, 3.28, 30.17], [6.1, 3.31, 29.7], [4.52, 4.65, 28.17], [4.46, 2.82, 25.88], [8.0, 8.7, 38.24], [0.83, 8.7, 38.26], [9.32, 7.35, 36.28], [2.12, 7.34, 36.04], [0.82, 8.7, 34.22], [8.32, 7.34, 33.96], [2.13, 7.34, 32.22], [9.61, 8.71, 31.9], [8.26, 7.35, 30.19], [1.11, 7.37, 29.95], [9.55, 8.71, 28.25], [0.54, 7.43, 26.15], [3.12, 7.35, 38.24], [5.71, 7.35, 38.26], [4.44, 6.0, 36.28], [7.01, 5.99, 36.04], [5.7, 7.35, 34.22], [3.44, 5.99, 33.96], [7.01, 6.0, 32.25], [4.79, 7.4, 31.8], [3.38, 5.98, 30.22], [6.08, 6.04, 29.94], [4.86, 7.33, 28.37], [2.53, 6.56, 27.88], [3.12, 10.05, 38.24], [5.71, 10.04, 38.26], [4.44, 8.7, 36.28], [7.01, 8.69, 36.04], [5.7, 10.04, 34.22], [3.44, 8.69, 33.96], [6.98, 8.71, 32.17], [4.71, 9.99, 31.86], [3.33, 8.68, 30.11], [6.94, 8.77, 28.43], [4.58, 10.01, 28.12], [2.35, 8.74, 27.61]], "relaxed_positions_A": [[7.37, 10.73, 6.72], [7.28, 5.26, 6.73], [6.82, 2.92, 6.55], [7.82, 8.4, 6.54], [4.75, 2.41, 7.05], [0.11, 7.84, 7.05], [9.66, 4.8, 7.38], [5.17, 6.29, 7.56], [4.97, 10.26, 7.36], [9.49, 0.91, 7.57], [3.81, 4.11, 8.59], [8.55, 6.54, 8.94], [6.09, 1.14, 8.99], [1.08, 9.51, 8.6], [1.77, 2.73, 8.93], [3.11, 8.11, 8.93], [7.97, 2.67, 8.79], [6.67, 8.08, 8.76], [4.85, 0.07, 8.85], [9.75, 10.72, 8.83], [0.02, 5.46, 8.85], [4.9, 5.32, 8.82], [1.35, 6.38, 9.07], [6.3, 4.52, 9.17], [8.35, 9.92, 9.18], [3.52, 1.0, 9.09], [4.49, 6.31, 10.07], [9.68, 4.29, 9.98], [0.39, 0.93, 10.08], [4.95, 9.66, 9.96], [9.72, 8.13, 10.64], [4.92, 2.74, 10.65], [2.45, 0.07, 11.3], [7.27, 10.76, 11.27], [7.37, 5.36, 11.27], [2.43, 5.47, 11.3], [2.43, 2.98, 11.27], [7.24, 7.84, 11.31], [7.4, 2.45, 11.32], [2.45, 8.37, 11.27], [0.0, 2.7, 11.91], [4.88, 8.09, 11.91], [5.13, 4.4, 12.44], [0.25, 6.39, 12.44], [9.51, 9.79, 12.44], [4.63, 0.99, 12.44], [8.49, 4.4, 13.47], [3.61, 6.39, 13.47], [1.27, 0.99, 13.47], [6.15, 9.79, 13.47], [6.69, 2.7, 13.72], [7.95, 8.09, 13.72], [3.07, 2.7, 13.72], [1.81, 8.09, 13.72], [0.0, 0.0, 13.72], [4.88, 0.0, 13.72], [4.88, 5.39, 13.72], [0.0, 5.39, 13.72], [6.15, 6.39, 13.97], [1.27, 4.4, 13.97], [3.61, 9.79, 13.97], [8.49, 0.99, 13.97], [9.51, 6.39, 14.99], [4.63, 4.4, 14.99], [5.13, 0.99, 14.99], [0.25, 9.79, 14.99], [4.88, 8.09, 15.53], [0.0, 2.7, 15.53], [7.32, 0.08, 16.16], [2.44, 10.71, 16.16], [2.44, 5.32, 16.16], [7.32, 5.47, 16.16], [7.32, 2.98, 16.16], [2.44, 7.81, 16.16], [2.44, 2.42, 16.16], [7.32, 8.37, 16.16], [4.88, 2.7, 16.79], [0.0, 8.09, 16.79], [0.25, 4.4, 17.33], [5.13, 6.39, 17.33], [4.63, 9.79, 17.33], [9.51, 0.99, 17.33], [3.61, 4.4, 18.35], [8.49, 6.39, 18.35], [6.15, 0.99, 18.35], [1.27, 9.79, 18.35], [1.81, 2.7, 18.6], [3.07, 8.09, 18.6], [7.95, 2.7, 18.6], [6.69, 8.09, 18.6], [4.88, 0.0, 18.6], [0.0, 0.0, 18.6], [0.0, 5.39, 18.6], [4.88, 5.39, 18.6], [1.27, 6.39, 18.85], [6.15, 4.4, 18.85], [8.49, 9.79, 18.85], [3.61, 0.99, 18.85], [4.63, 6.39, 19.87], [9.51, 4.4, 19.87], [0.25, 0.99, 19.87], [5.13, 9.79, 19.87], [9.76, 8.13, 20.41], [4.9, 2.7, 20.38], [2.47, 0.06, 20.96], [7.29, 10.7, 21.05], [7.35, 5.35, 21.02], [2.4, 5.47, 21.02], [2.48, 2.99, 20.97], [7.32, 7.86, 21.07], [7.3, 2.41, 21.07], [2.43, 8.37, 21.09], [0.01, 2.69, 21.68], [4.87, 8.1, 21.73], [5.22, 4.45, 22.17], [0.12, 6.38, 22.1], [9.44, 9.81, 22.27], [4.63, 0.86, 22.14], [8.39, 4.47, 23.28], [3.49, 6.24, 23.27], [1.44, 0.9, 23.11], [6.26, 9.91, 23.31], [6.69, 2.67, 23.43], [7.95, 8.05, 23.43], [3.12, 2.68, 23.29], [1.8, 8.14, 23.52], [0.07, 0.08, 23.47], [4.91, 10.79, 23.53], [4.91, 5.41, 23.46], [9.73, 5.4, 23.4], [5.99, 6.61, 23.67], [1.17, 4.28, 23.49], [3.75, 9.67, 23.89], [8.71, 1.25, 23.7], [0.09, 6.43, 24.65], [4.72, 4.34, 24.68], [4.86, 1.2, 24.66], [0.36, 9.91, 24.77], [4.78, 7.97, 25.55], [9.77, 2.79, 25.39], [2.68, 0.28, 25.83], [2.48, 5.19, 25.46], [2.47, 7.56, 26.12], [2.37, 2.68, 25.76], [8.03, 0.6, 38.35], [0.86, 0.6, 38.37], [9.35, 10.04, 36.39], [2.15, 10.03, 36.15], [0.85, 0.6, 34.34], [8.35, 10.03, 34.07], [2.11, 10.03, 32.3], [9.64, 0.6, 31.97], [8.29, 10.05, 30.29], [1.22, 10.07, 29.79], [9.48, 0.63, 28.24], [9.13, 10.06, 26.25], [8.03, 3.3, 38.35], [0.86, 3.3, 38.37], [9.35, 1.95, 36.39], [2.15, 1.94, 36.15], [0.85, 3.29, 34.34], [8.35, 1.94, 34.07], [2.11, 1.94, 32.3], [9.63, 3.29, 31.95], [8.2, 1.93, 30.26], [1.12, 1.95, 29.87], [9.27, 3.31, 28.25], [7.1, 1.44, 27.73], [3.15, 1.95, 38.35], [5.74, 1.95, 38.37], [4.47, 0.6, 36.39], [7.03, 0.59, 36.15], [5.73, 1.95, 34.34], [3.47, 0.59, 34.07], [6.99, 0.6, 32.32], [4.77, 1.92, 31.91], [3.33, 0.58, 30.24], [6.02, 0.35, 29.92], [4.61, 1.9, 28.32], [2.28, 2.87, 27.63], [8.03, 6.0, 38.35], [0.86, 5.99, 38.37], [9.35, 4.65, 36.39], [2.15, 4.64, 36.15], [0.85, 5.99, 34.34], [8.35, 4.64, 34.07], [2.1, 4.63, 32.3], [9.64, 5.98, 31.97], [8.23, 4.66, 30.28], [1.21, 4.63, 29.74], [9.51, 6.0, 28.29], [7.11, 5.15, 27.61], [3.15, 4.65, 38.35], [5.74, 4.64, 38.37], [4.47, 3.3, 36.39], [7.03, 3.29, 36.15], [5.73, 4.64, 34.34], [3.47, 3.29, 34.07], [6.98, 3.29, 32.31], [4.76, 4.63, 31.96], [3.34, 3.28, 30.25], [6.11, 3.29, 29.74], [4.52, 4.64, 28.26], [4.48, 2.82, 25.88], [8.03, 8.69, 38.35], [0.86, 8.69, 38.37], [9.35, 7.34, 36.39], [2.15, 7.33, 36.15], [0.85, 8.69, 34.34], [8.35, 7.33, 34.07], [2.14, 7.34, 32.32], [9.65, 8.7, 31.99], [8.27, 7.34, 30.3], [1.11, 7.35, 30.01], [9.5, 8.68, 28.33], [0.53, 7.37, 26.19], [3.15, 7.35, 38.35], [5.74, 7.34, 38.37], [4.47, 6.0, 36.39], [7.03, 5.98, 36.15], [5.73, 7.34, 34.34], [3.47, 5.98, 34.07], [7.0, 5.99, 32.34], [4.82, 7.39, 31.86], [3.35, 5.98, 30.28], [6.1, 6.05, 29.94], [4.78, 7.33, 28.41], [2.47, 6.51, 27.9], [3.15, 10.04, 38.35], [5.74, 10.04, 38.37], [4.47, 8.69, 36.39], [7.03, 8.68, 36.15], [5.73, 10.04, 34.34], [3.47, 8.68, 34.07], [7.01, 8.7, 32.3], [4.75, 9.99, 31.93], [3.31, 8.67, 30.21], [6.92, 8.72, 28.48], [4.56, 10.01, 28.21], [2.32, 8.71, 27.63]], "largest_force_eV_per_A": 0.062}, "notes_on_the_results": {"warnings": ["Sr₃SiO₅'s bare levels, and so the dipole, are those of its partly filled plane, and may be far from a real surface's. So may the line-up, where the crystals hardly bond.", "The joined cell has rearranged, moving an atom of Li in LiPd by 3.5 Å, and another search could end elsewhere.", "The crystals have begun to react or mix, and the values include that. These atoms have lost at least half of their shortest bonds to their own crystal, and are bonded to the other: 1 Li of LiPd (from Pd to O) and 1 Li of LiPd (from Li to O)."]}, "run_times": ["structure search with the learned potential PET-MAD and D3 (240 atoms): 1,448 s on 16 vCPUs (AMD EPYC).", "r²SCAN+rVV10 potentials and edges of a bulk crystal in our DFT code (36 atoms): 10 s on 16 vCPUs (AMD EPYC).", "HSE06 band edges of a bulk crystal in our DFT code (36 atoms): 8 s on 60 vCPUs (AMD EPYC).", "r²SCAN+rVV10 relaxation of a slab in our DFT code, 5 runs (96 to 240 atoms): 87 to 2,584 s each on 16 vCPUs (AMD EPYC, Intel Xeon).", "r²SCAN+rVV10 single point of a slab in our DFT code, 2 runs (240 atoms): 700 to 823 s each on 60 vCPUs (Intel Xeon).", "r²SCAN+rVV10 single point of a slab in our DFT code, 3 runs (96 to 144 atoms): 135 to 345 s each on 16 vCPUs (AMD EPYC)."]}